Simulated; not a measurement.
{"property": "nucleation of a metal on a surface: a small cluster, flat against heaped", "metal": "Ti", "atoms": 5, "substrate": "Ru(0001)", "series": ["Ti clusters on Ru(0001), by the number of atoms", "Clusters of 5 atoms on Ru(0001), by the metal", "Clusters of 5 Ti atoms, by the substrate"], "slab": "The slab was cut from the bulk crystal, and its lowest 32 atoms are held. Its cell has 64 atoms.", "method": "Plane-wave PAW DFT, with a dipole correction, a 3×3 k-mesh and 0.15 eV of Gaussian smearing, from which the energies are extrapolated to none. r²SCAN+rVV10 (cutoff 450 eV) chose the structures. RPBE (420 eV) and PBEsol (420 eV) relaxed those again wherever they give a value, with no wider search. Each of these has its own lattice constant, with r²SCAN+rVV10's c/a. In the DFT code each final energy had a search for lower electronic states with collinear spins, which doesn't try every magnetic order. There is no spin–orbit, zero-point or thermal term, and no vibrations were calculated. The free atom is in each method's lowest state, which needn't be the real atom's.", "search": "The learned potentials PET-MAD-S v1.6.0 and PET-OMat-S v1.0.0 (with D3) relaxed 200 random, grown and altered starts, and any that split or came within 4.3 Å of its periodic image was dropped. r²SCAN+rVV10 at 450 eV on a 2×2 k-mesh shifted off Γ began to relax 11 of their low structures, and went on with 6, of which 2 had the full settings. A potential also chose some of the relaxations' steps, but every structure here ends on DFT's own forces (at most 0.06 eV/Å, or 0.08 in the other relaxed methods).", "definitions": "A cluster is heaped if an atom sits on top of others, or stands over 1.2 Å above one and clearly further from the slab, so an upright one counts. Any other is called flat, and can be tilted, puckered or even three-dimensional. Either may be a saddle. One under which a bond of the slab has parted counts apart, as reacted. Reactions, alloying and defects weren't searched for. But for their difference, the energies are of the lower of flat and heaped, and a positive binding is a gain.", "known_errors": "This method missed our own marks against measurements. In r²SCAN+rVV10, dimers' binding on metals had a median error of 47% (0.09 eV; always guessing the measured median gives 34%), too strong in 6 of 14, with the right sign in 10 of 11 changes over 0.1 eV. Lone atoms' binding, nearly all on metals, had a median error of 26% (0.53 eV; always guessing the measured median gives 15%), too strong in 21 of 26, with the right sign in 48 of 62 changes over 0.1 eV. Whether the flat cluster of six is the lower gave the observed wetting in 50 of 59 pairs, and wrongly said 'wets' in 9 and 'does not wet' in 0, while guessing that metals alone are wetted gets 50. No nitride, silica or passivated face was among these. A search of twice the effort from another seed, on 25 random pairs of this sort, ended over 0.1 eV lower for 8 of 129 structures and as much higher for 1 (by at most 1.2 eV, or 11% of that one's binding against free atoms). It found 6 forms that the first hadn't, and missed 3. With a denser mesh (and a metal one layer thicker) or a wider sheet, the binding per atom of 12 clusters of four against free atoms moved by at most 0.09 eV (2%). Heaped less flat moved by at most 0.11 eV (10% of its mean size), but for one case whose new search missed the lowest heap, by 2.0 eV.", "doubts": ["Some of these results are doubtful; see the notes after them."], "energies_eV": {"heaped less flat, for the whole cluster (positive if flat is lower)": {"r²SCAN+rVV10": 3.44, "RPBE": 3.21, "PBEsol": 3.69}, "binding per atom, against lone adatoms": {"r²SCAN+rVV10": -0.16, "RPBE": -0.12, "PBEsol": -0.15}, "binding of the last atom, against a lone adatom": {"r²SCAN+rVV10": -0.33, "RPBE": -0.28, "PBEsol": -0.32}, "energy per atom over the bulk metal": {"r²SCAN+rVV10": -0.84, "RPBE": -0.67, "PBEsol": -0.76}, "binding per atom, against free atoms": {"r²SCAN+rVV10": 5.71, "RPBE": 5.48, "PBEsol": 6.58}, "binding against two clusters, of 3 and 2 atoms": {"r²SCAN+rVV10": -0.53, "RPBE": -0.45, "PBEsol": -0.48}}, "agreement_on_the_sign": {"heaped less flat, for the whole cluster (positive if flat is lower)": "all 3 methods agree", "binding per atom, against lone adatoms": "all 3 methods agree"}, "structures_in_r²SCAN+rVV10": {"surface_cell_ang": [[10.79, 0.0], [5.39, 9.34]], "flat": {"shape": "planar", "raised_atoms": 0, "distances_between_neighbours_ang": [3.07, 3.07, 3.15, 3.15, 3.18, 3.18, 3.24], "each_atom's_nearest_in_the_slab_ang": ["Ru 2.29, Ru 2.34, Ru 2.57", "Ru 2.29, Ru 2.34, Ru 2.57", "Ru 2.37, Ru 2.38, Ru 2.40", "Ru 2.20, Ru 2.49, Ru 2.49", "Ru 2.21, Ru 2.48, Ru 2.50"], "heights_over_the_clean_slab's_highest_atom_but_H_ang": [1.9, 1.9, 1.93, 1.86, 1.86], "largest_move_of_a_slab_atom_but_H_ang": 0.21, "bader_charge_e": 4.79, "atoms'_Hirshfeld_moments_muB": [0.2, 0.2, 0.3, 0.1, 0.1], "moment_of_the_cell_muB": 0.9, "work_function_eV": 3.09, "binding_within_the_cluster_lifted_off_and_frozen_eV": 6.11, "binding_of_that_frozen_cluster_to_the_slab_eV": 22.47, "distance_to_its_periodic_image_ang": 4.6, "atoms_from_its_middle_ang": ["Ti -1.62 1.67 0.01", "Ti 1.62 1.67 0.01", "Ti 0.00 -1.03 0.04", "Ti 3.07 -1.16 -0.03", "Ti -3.07 -1.15 -0.03"], "nearest_slab_atoms_ang": ["Ru 4.11 -1.79 -1.87", "Ru -4.11 -1.79 -1.87", "Ru -1.36 3.01 -1.83", "Ru 1.36 3.01 -1.83", "Ru 2.76 0.61 -1.74", "Ru -2.75 0.62 -1.74", "Ru -1.37 -1.80 -1.74", "Ru 1.37 -1.80 -1.74", "Ru 0.00 0.63 -1.69", "Ru 4.06 2.93 -1.88", "Ru -4.06 2.93 -1.88"]}, "heaped": {"shape": "three-dimensional", "raised_atoms": 1, "distances_between_neighbours_ang": [2.65, 2.93, 2.94, 2.95, 3.02, 3.03, 3.11], "each_atom's_nearest_in_the_slab_ang": ["Ru 2.36, Ru 2.38, Ru 2.63", "Ru 2.30, Ru 2.47", "Ru 2.33, Ru 2.44, Ru 2.50", "Ru 2.33, Ru 2.35, Ru 2.45", "Ru 4.33"], "heights_over_the_clean_slab's_highest_atom_but_H_ang": [1.93, 1.99, 1.91, 1.8, 4.2], "largest_move_of_a_slab_atom_but_H_ang": 0.17, "bader_charge_e": 3.68, "atoms'_Hirshfeld_moments_muB": [0.2, 0.5, 0.1, 0.0, 2.2], "moment_of_the_cell_muB": 3.0, "work_function_eV": 3.39, "binding_within_the_cluster_lifted_off_and_frozen_eV": 7.07, "binding_of_that_frozen_cluster_to_the_slab_eV": 18.07, "distance_to_its_periodic_image_ang": 4.8, "atoms_from_its_middle_ang": ["Ti 0.82 2.42 -0.44", "Ti -1.03 0.15 -0.38", "Ti 1.93 -0.40 -0.45", "Ti -2.08 -2.77 -0.57", "Ti 0.36 0.61 1.83"], "nearest_slab_atoms_ang": ["Ru -0.78 1.43 -2.27", "Ru -0.69 -3.39 -2.33", "Ru 0.54 -1.04 -2.21", "Ru -3.53 -3.36 -2.33", "Ru 0.57 3.77 -2.35", "Ru 1.99 1.36 -2.22", "Ru 3.35 -1.04 -2.34", "Ru -2.17 -0.99 -2.24", "Ru -3.45 1.33 -2.35", "Ru 3.28 3.68 -2.32"]}}, "lone_adatom": {"binding_against_the_free_atom_eV": {"r²SCAN+rVV10": 5.88, "RPBE": 5.61, "PBEsol": 6.74}, "in_r²SCAN+rVV10": {"each_atom's_nearest_in_the_slab_ang": ["Ru 2.37, Ru 2.37, Ru 2.37"], "heights_over_the_clean_slab's_highest_atom_but_H_ang": [1.76], "largest_move_of_a_slab_atom_but_H_ang": 0.1, "bader_charge_e": 1.12, "atoms'_Hirshfeld_moments_muB": [0.0], "moment_of_the_cell_muB": 0.0, "work_function_eV": 4.33}}, "free_atom's_unpaired_electrons": {"r²SCAN+rVV10": 4.0, "RPBE": 3.7, "PBEsol": 4.0}, "bulk_metal_cohesive_energy_eV": {"r²SCAN+rVV10": 4.87, "RPBE": 4.81, "PBEsol": 5.82}, "clean_slab_in_r²SCAN+rVV10": {"work_function_eV": 5.15}, "other_runs": "Those of the lone adatom, the clean slab and the other references are in this pair's record of two atoms, and each smaller cluster's in its own.", "notes_on_the_results": {"doubts": ["The program questioned the state or energy of the flat cluster in r²SCAN+rVV10 (unconfirmed_state)."]}, "run_times": ["search for a cluster's structures on the learned potential PET-MAD-S v1.6.0 (69 atoms): 891 s on 8 vCPUs (AMD EPYC).", "search for a cluster's structures on the learned potential PET-OMat-S v1.0.0 (69 atoms): 544 s on 8 vCPUs (AMD EPYC).", "r²SCAN+rVV10 points of a first look at a cluster (first steps chosen on PET-MAD-S v1.6.0, corrected to them), in the DFT code, 6 runs (69 atoms): 299 to 730 s each on 8 vCPUs (AMD EPYC, Intel Xeon).", "r²SCAN+rVV10 points of a first look at a cluster (first steps chosen on PET-OMat-S v1.0.0, corrected to them), in the DFT code, 5 runs (69 atoms): 285 to 432 s each on 8 vCPUs (AMD EPYC).", "r²SCAN+rVV10 points that relax a cluster (first steps chosen on PET-MAD-S v1.6.0, corrected to them), in the DFT code, 4 runs (69 atoms): 261 to 1,115 s each on 8 vCPUs (AMD EPYC).", "r²SCAN+rVV10 points that relax a cluster, with the search for lower states (first steps chosen on PET-OMat-S v1.0.0, corrected to them), in the DFT code (69 atoms): 1,953 s on 16 vCPUs (Intel Xeon).", "r²SCAN+rVV10 points that relax a cluster, with the search for lower states (first steps chosen on PET-MAD-S v1.6.0, corrected to them), in the DFT code (69 atoms): 2,334 s on 16 vCPUs (AMD EPYC).", "RPBE points that relax a cluster, with the search for lower states (first steps chosen on PET-OMat-S v1.0.0, corrected to them), in the DFT code (69 atoms): 520 s on 16 vCPUs (AMD EPYC).", "PBEsol points that relax a cluster, with the search for lower states (first steps chosen on PET-OMat-S v1.0.0, corrected to them), in the DFT code (69 atoms): 571 s on 16 vCPUs (AMD EPYC).", "r²SCAN+rVV10 single points of a cluster lifted off its slab, with the search for lower states, in the DFT code, 2 runs (5 atoms): 1,005 to 1,259 s each on 8 vCPUs (AMD EPYC).", "RPBE points that relax a cluster, with the search for lower states (first steps chosen on PET-MAD-S v1.6.0, corrected to them), in the DFT code (69 atoms): 488 s on 16 vCPUs (AMD EPYC).", "PBEsol points that relax a cluster, with the search for lower states (first steps chosen on PET-MAD-S v1.6.0, corrected to them), in the DFT code (69 atoms): 572 s on 16 vCPUs (AMD EPYC)."]}